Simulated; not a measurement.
{"subject": "Diffusion of Cu as an interstitial along the Σ3 (111)[1-10] symmetric tilt boundary of TiN (rock salt)", "series": ["Interstitials diffusing along the Σ3 (111)[1-10] symmetric tilt boundary of TiN (rock salt), in which the moving element changes", "Diffusion of Cu as an interstitial along grain boundaries of TiN (rock salt), in which the boundary changes"], "method": "Plane-wave PAW r²SCAN, at a cutoff of 510 eV, with no spin–orbit coupling, zero-point energy, tunnelling or entropy. The periodic cell has 180 sites and one defect, 9.0 Å from its images. Its size is fixed, as are the atoms at its second boundary, 12.3 Å away. The perfect crystal's cell has 128 sites, and meshes that are about as dense. The perfect crystal's lowest form was also relaxed in r²SCAN in a cell of 432 sites. That changes its lowest energy by -0.12 eV in r²SCAN, and the segregation energies count from there. PBEsol and RPBE take r²SCAN's change. The perfect crystal's barriers are still the smaller cell's. A learned potential proposed the defect's forms and the hops between them, some of several atoms at once, within about 4.5 Å of the boundary. An optimiser of ours then relaxed on r²SCAN's forces the forms that might be lowest, and the forms and saddles of the lowest routes, aiming at 0.03 eV/Å, on 6 k-points and with a Gaussian smearing of 0.25 eV. Those runs had no spin. Hops in which atoms pass from site to site in a ring round the cell were left out. Each relaxed hop was traced from end to end, in steps that move no atom by more than about 1 Å, so a short one may have no points but its ends and its top. No frequencies were calculated. Each energy is a single point on 34 k-points, with a search for lower electronic states, extrapolated from a smearing of 0.15 eV. There the program solves a few k-points and interpolates to the rest, and the search's trials take a coarser mesh. The other methods are such single points on r²SCAN's deciding structures, on 34 k-points, scaled to their own volume of TiN: PBEsol (480 eV, lengths × 0.9931) and RPBE (480 eV, lengths × 1.01). Lengths, charges and moments are r²SCAN's. A route is a chain of hops that carries Cu on without end, at least partly along the named direction, and its migration barrier is its highest point over that defect's lowest form. Each migration barrier counts from the lowest state in its own cell, so where the boundary binds the mover it can have a higher one than the crystal and still carry more.", "known_errors": "In random cases without a gap, a second search, twice as hard and on another potential, changed the easiest direction's value by 0.03 eV on average (2% of the mean value), and by over 0.1 eV in 4 of 32, and the other direction's by 0.02 eV on average (1% of the mean value), and by over 0.1 eV in 3 of 32. In tests, mostly of metals' grain boundaries, a new search in a cell of about twice the area changed the easiest direction's value by 0.15 eV on average (8% of the mean value), and by over 0.1 eV in 7 of 12, and the other direction's by 0.13 eV on average (6% of the mean value), and by over 0.1 eV in 3 of 11. One ordered boundary or interface at 0 K isn't a real one, which is more disordered and has many routes. ", "lab_check": "Too few measurements could be compared to pass or fail our migration barriers in conducting compounds. The mean error of r²SCAN was 1.56 eV for 3 loosely measured activation energies of guests in films of TiN (205% of their size, with all of ours too high). Such measurements disagree widely, and a film may have open gaps between its grains.", "clean_boundary": {"method": "r²SCAN", "crystal": "rock salt", "sigma": 3, "disorientation_deg": 60.0, "energy_J_m2": 0.437, "excess_volume_A": 0.09, "roomiest_hole_radius_A": 1.84, "roomiest_hole_radius_in_the_bulk_A": 1.83, "repeat_in_coincidence_cells": 1, "found_by": "A search of 1,149 trials on interatomic potentials, ranked by the learned PET-MAD, varied the grains' slide, the boundary's number of atoms and its repeat, at the crystal's composition. r²SCAN relaxed the lowest candidates, and this is the lowest of those that ended soundly, or the simplest that ties with it."}, "in_the_perfect_crystal": [{"defect": "Cu as an interstitial", "searched": {"PET-MAD": {"starts": 18, "forms": 1, "paths": 4}, "r²SCAN": {"forms": 1, "paths": 1}}, "forms": [{"form": "A", "Cu": {"neighbours_A": {"N": [1.92, 1.92, 1.92, 1.92], "Ti": [2.2, 2.2, 2.2, 2.2]}, "next_atom_beyond_those_A": 3.54, "Voronoi_volume_A3": 7.3, "Bader_charge_e": 0.48}, "over_the_lowest_form_eV": {"r²SCAN": 0.0}}], "main_hops": [{"hop": 1, "between_forms": ["A", "A"], "atoms_that_move_A": [["Cu", 2.12]], "Cu_at_the_top": {"neighbours_A": {"N": [1.77, 1.77], "Ti": [2.09, 2.09]}, "next_atom_beyond_those_A": 2.59, "Voronoi_volume_A3": 8.4, "Bader_charge_e": 0.37}, "top_over_its_two_ends_eV": {"r²SCAN": [1.21, 1.21]}, "top_over_the_lowest_form_eV": {"r²SCAN": 1.21}}], "lowest_route_in_any_direction": {"hops_in_a_repeat": 2, "repeat_A": 3.0, "highest_hop": 1, "migration_barrier_eV": {"r²SCAN": 1.21, "PBEsol": 1.27, "RPBE": 1.08}}}], "at_the_boundary": [{"defect": "Cu as an interstitial", "searched": {"PET-MAD": {"starts": 42, "forms": 5, "paths": 21}, "r²SCAN": {"forms": 4, "paths": 1}}, "forms": [{"form": "A", "Cu": {"height_A": 4.22, "neighbours_A": {"N": [1.91, 1.91, 1.91, 1.96], "Ti": [2.2, 2.21, 2.21, 2.22]}, "next_atom_beyond_those_A": 3.5, "Voronoi_volume_A3": 7.5, "Bader_charge_e": 0.47}, "over_the_lowest_form_eV": {"r²SCAN": 0.0}}, {"form": "B", "Cu": {"height_A": 1.88, "neighbours_A": {"N": [1.93, 1.93, 1.93, 1.93], "Ti": [2.19, 2.19, 2.19, 2.22]}, "next_atom_beyond_those_A": 3.52, "Voronoi_volume_A3": 7.4, "Bader_charge_e": 0.47}, "over_the_lowest_form_eV": {"r²SCAN": 0.09}}, {"form": "C", "Cu": {"height_A": 0.72, "neighbours_A": {"N": [1.91, 1.91, 1.91], "Ti": [2.17, 2.17, 2.18, 2.19]}, "next_atom_beyond_those_A": 2.71, "Voronoi_volume_A3": 8.0, "Bader_charge_e": 0.29}, "over_the_lowest_form_eV": {"r²SCAN": 0.28}}], "main_hops": [{"hop": 1, "between_forms": ["B", "C"], "atoms_that_move_A": [["Cu", 2.08]], "Cu_at_the_top": {"height_A": 1.17, "neighbours_A": {"N": [1.77, 1.77], "Ti": [2.09, 2.13]}, "next_atom_beyond_those_A": 2.58, "Voronoi_volume_A3": 8.8, "Bader_charge_e": 0.23}, "top_over_its_two_ends_eV": {"r²SCAN": [0.62, 0.43]}, "top_over_the_lowest_form_eV": {"r²SCAN": 0.71}}], "lowest_route_along_[1-10]": {"hops_in_a_repeat": 2, "repeat_A": {"[1-10]": 1.5, "[11-2]": 2.59}, "highest_hop": 1, "migration_barrier_eV": {"r²SCAN": 0.71, "PBEsol": 0.74, "RPBE": 0.58}}, "lowest_route_along_[11-2]": {"hops_in_a_repeat": 2, "repeat_A": {"[1-10]": 1.5, "[11-2]": 2.59}, "highest_hop": 1, "migration_barrier_eV": {"r²SCAN": 0.71, "PBEsol": 0.74, "RPBE": 0.58}}}], "result": {"in the perfect crystal": {"migration_barrier_eV": {"r²SCAN": 1.21, "PBEsol": 1.27, "RPBE": 1.08}}, "along [1-10]": {"migration_barrier_eV": {"r²SCAN": 0.71, "PBEsol": 0.74, "RPBE": 0.58}}, "along [11-2]": {"migration_barrier_eV": {"r²SCAN": 0.71, "PBEsol": 0.74, "RPBE": 0.58}}, "segregation_energy_eV_negative_if_bound": {"r²SCAN": -0.15, "PBEsol": -0.11, "RPBE": -0.12}, "easiest_top_over_the_lowest_state_in_the_perfect_crystal_eV": {"r²SCAN": 0.55, "PBEsol": 0.63, "RPBE": 0.45}, "easiest_direction_less_the_perfect_crystal_eV": {"r²SCAN": -0.5, "PBEsol": -0.53, "RPBE": -0.5}, "agreement": "The methods agree on the sign. In r²SCAN, PBEsol and RPBE the migration barrier is lower along the boundary. They span 0.03 eV, or 6% of the largest.", "with_the_segregation_energy_counted": {"about": "That difference plus the segregation energy is the change in the activation energy of the flux that this defect carries, while it's dilute and in equilibrium with the perfect crystal. A strongly bound one soon fills its sites, and then gains less. Another defect may carry more.", "easiest_direction_less_the_perfect_crystal_eV": {"r²SCAN": -0.65, "PBEsol": -0.64, "RPBE": -0.63}, "agreement": "The methods agree on the sign. In r²SCAN, PBEsol and RPBE that flux has a lower activation energy along the boundary. They span 0.02 eV, or 3% of the largest."}, "log10_rates": {"about": "The common logarithm of (kT/h) exp(−E/kT), per second, with that migration barrier as E. The prefactor is assumed, and entropies and correlation are left out, so it may be off by a few powers of ten. It's for a defect that is already there.", "at_100_C": {"easiest direction": {"r²SCAN": 3.3, "PBEsol": 2.9, "RPBE": 5.1, "spread": 2.2}, "perfect crystal": {"r²SCAN": -3.5, "PBEsol": -4.3, "RPBE": -1.7, "spread": 2.6}}, "at_400_C": {"easiest direction": {"r²SCAN": 7.8, "PBEsol": 7.6, "RPBE": 8.8, "spread": 1.2}, "perfect crystal": {"r²SCAN": 4.1, "PBEsol": 3.6, "RPBE": 5.1, "spread": 1.5}}}}, "structures": {"of": "Cu as an interstitial, at the boundary, relaxed in r²SCAN", "cell_A": [[8.9778, 0.0, 0.0], [4.4889, 7.775, 0.0], [0.0, 0.0, 24.6156]], "boundary_at_z_A": 12.31, "symbols": "Ti N N Ti N N Ti N N Ti N N Ti N N Ti N N Ti N N Ti N N Ti N N Ti N Ti N Ti N Ti N Ti N Ti N Ti N Ti N Ti Ti N Ti N Ti N Ti N Ti N Ti N Ti N Ti N Ti Ti N Ti N Ti N Ti N Ti N Ti N Ti N Ti N Ti Ti N Ti N Ti N Ti N Ti N Ti N Ti N Ti N Ti Ti N Ti N Ti N Ti N Ti N Ti N Ti N Ti N Ti Ti N Ti N Ti N Ti N Ti N Ti N Ti N Ti N Ti Ti N Ti N Ti N Ti N Ti N Ti N Ti N Ti N Ti Ti N Ti N Ti N Ti N Ti N Ti N Ti N Ti N Ti Ti N Ti N Ti N Ti N Ti N Ti N Ti N Ti N Ti Cu", "lowest_form_A": [[3.74, 2.16, 0.0], [0.75, 0.43, 1.29], [0.75, 0.43, 23.32], [5.24, 4.75, 0.0], [2.24, 3.02, 1.29], [2.24, 3.02, 23.32], [6.73, 7.34, 0.0], [3.74, 5.62, 1.29], [3.74, 5.62, 23.32], [6.73, 2.16, 0.0], [3.74, 0.43, 1.29], [3.74, 0.43, 23.32], [8.23, 4.75, 0.0], [5.24, 3.02, 1.29], [5.24, 3.02, 23.32], [9.73, 7.34, 0.0], [6.73, 5.62, 1.29], [6.73, 5.62, 23.32], [9.73, 2.16, 0.0], [6.73, 0.43, 1.29], [6.73, 0.43, 23.32], [11.22, 4.75, 0.0], [8.23, 3.02, 1.29], [8.23, 3.02, 23.32], [12.72, 7.34, 0.0], [9.73, 5.62, 1.29], [9.73, 5.62, 23.32], [2.24, 1.3, 2.47], [3.75, 2.15, 3.69], [0.75, 0.42, 4.89], [2.27, 1.28, 6.12], [3.77, 2.14, 7.39], [0.75, 0.41, 8.65], [2.28, 1.27, 9.88], [3.74, 2.16, 11.06], [0.75, 0.42, 12.36], [3.74, 2.15, 13.66], [2.24, 1.29, 14.85], [0.75, 0.43, 16.06], [3.74, 2.16, 17.29], [2.24, 1.29, 18.49], [0.75, 0.43, 19.7], [3.74, 2.16, 20.93], [2.24, 1.3, 22.14], [3.73, 3.89, 2.47], [5.24, 4.74, 3.68], [2.24, 3.03, 4.9], [3.77, 3.87, 6.12], [5.24, 4.74, 7.38], [2.32, 2.98, 8.67], [3.78, 3.87, 9.88], [5.24, 4.76, 11.07], [2.26, 3.01, 12.4], [5.24, 4.75, 13.66], [3.74, 3.89, 14.85], [2.24, 3.02, 16.06], [5.24, 4.75, 17.29], [3.74, 3.89, 18.49], [2.24, 3.02, 19.7], [5.24, 4.75, 20.93], [3.74, 3.89, 22.14], [5.24, 6.48, 2.47], [6.74, 7.34, 3.68], [3.75, 5.62, 4.89], [5.24, 6.48, 6.13], [6.74, 7.34, 7.38], [3.76, 5.62, 8.65], [5.24, 6.48, 9.83], [6.72, 7.34, 11.07], [3.74, 5.61, 12.36], [6.73, 7.34, 13.66], [5.24, 6.48, 14.83], [3.74, 5.61, 16.06], [6.73, 7.34, 17.29], [5.24, 6.48, 18.49], [3.74, 5.62, 19.7], [6.73, 7.34, 20.93], [5.24, 6.48, 22.15], [5.24, 1.3, 2.46], [6.73, 2.15, 3.69], [3.73, 0.42, 4.95], [5.24, 1.3, 6.13], [6.7, 2.14, 7.39], [3.73, 0.42, 8.63], [5.24, 1.29, 9.84], [6.73, 2.16, 11.06], [3.74, 0.43, 12.36], [6.73, 2.16, 13.66], [5.24, 1.29, 14.84], [3.74, 0.43, 16.06], [6.73, 2.16, 17.29], [5.24, 1.3, 18.49], [3.74, 0.43, 19.7], [6.73, 2.16, 20.93], [5.24, 1.3, 22.14], [6.74, 3.89, 2.47], [8.22, 4.76, 3.69], [5.24, 3.04, 4.95], [6.7, 3.87, 6.12], [7.95, 4.91, 7.25], [5.24, 3.03, 8.63], [6.7, 3.87, 9.88], [8.19, 4.77, 11.1], [5.24, 3.02, 12.36], [8.23, 4.75, 13.67], [6.73, 3.89, 14.85], [5.24, 3.02, 16.06], [8.23, 4.75, 17.29], [6.73, 3.89, 18.49], [5.24, 3.02, 19.7], [8.23, 4.75, 20.93], [6.74, 3.89, 22.14], [8.23, 6.47, 2.47], [9.73, 7.35, 3.69], [6.72, 5.62, 4.89], [8.23, 6.51, 6.12], [9.72, 7.38, 7.39], [6.71, 5.62, 8.65], [8.23, 6.52, 9.88], [9.72, 7.34, 11.06], [6.73, 5.61, 12.36], [9.72, 7.34, 13.66], [8.22, 6.48, 14.85], [6.73, 5.61, 16.06], [9.72, 7.34, 17.29], [8.23, 6.48, 18.49], [6.73, 5.62, 19.7], [9.73, 7.34, 20.93], [8.23, 6.48, 22.14], [8.24, 1.3, 2.47], [9.73, 2.15, 3.69], [6.75, 0.42, 4.95], [8.2, 1.28, 6.12], [9.73, 1.83, 7.25], [6.74, 0.42, 8.63], [8.2, 1.27, 9.88], [9.72, 2.11, 11.1], [6.73, 0.43, 12.36], [9.72, 2.16, 13.67], [8.23, 1.29, 14.85], [6.73, 0.43, 16.06], [9.72, 2.16, 17.29], [8.23, 1.29, 18.49], [6.73, 0.43, 19.7], [9.73, 2.16, 20.93], [8.23, 1.3, 22.14], [9.72, 3.89, 2.5], [11.23, 4.76, 3.69], [8.24, 3.03, 4.9], [9.72, 3.89, 6.12], [11.5, 4.91, 7.25], [8.15, 2.98, 8.67], [9.72, 3.89, 10.28], [11.26, 4.77, 11.1], [8.21, 3.01, 12.4], [11.22, 4.75, 13.67], [9.72, 3.88, 14.86], [8.23, 3.02, 16.06], [11.22, 4.75, 17.29], [9.72, 3.89, 18.49], [8.23, 3.02, 19.7], [11.22, 4.75, 20.93], [9.73, 3.89, 22.14], [11.22, 6.47, 2.47], [12.71, 7.34, 3.68], [9.73, 5.6, 4.9], [11.22, 6.51, 6.12], [12.71, 7.34, 7.38], [9.72, 5.7, 8.67], [11.22, 6.52, 9.88], [12.73, 7.34, 11.07], [9.72, 5.64, 12.4], [12.72, 7.34, 13.66], [11.23, 6.48, 14.85], [9.72, 5.62, 16.06], [12.72, 7.34, 17.29], [11.22, 6.48, 18.49], [9.73, 5.61, 19.7], [12.72, 7.34, 20.93], [11.22, 6.48, 22.14], [9.73, 3.88, 8.08]], "top_of_the_easiest_route_A": [[3.74, 2.16, 0.0], [0.75, 0.43, 1.29], [0.75, 0.43, 23.32], [5.24, 4.75, 0.0], [2.24, 3.02, 1.29], [2.24, 3.02, 23.32], [6.73, 7.34, 0.0], [3.74, 5.62, 1.29], [3.74, 5.62, 23.32], [6.73, 2.16, 0.0], [3.74, 0.43, 1.29], [3.74, 0.43, 23.32], [8.23, 4.75, 0.0], [5.24, 3.02, 1.29], [5.24, 3.02, 23.32], [9.73, 7.34, 0.0], [6.73, 5.62, 1.29], [6.73, 5.62, 23.32], [9.73, 2.16, 0.0], [6.73, 0.43, 1.29], [6.73, 0.43, 23.32], [11.22, 4.75, 0.0], [8.23, 3.02, 1.29], [8.23, 3.02, 23.32], [12.72, 7.34, 0.0], [9.73, 5.62, 1.29], [9.73, 5.62, 23.32], [2.26, 1.29, 2.47], [3.76, 2.15, 3.68], [0.78, 0.41, 4.91], [2.29, 1.27, 6.12], [3.79, 2.13, 7.33], [0.81, 0.42, 8.55], [2.32, 1.25, 9.79], [3.8, 2.11, 10.96], [0.81, 0.44, 12.27], [3.73, 2.16, 13.58], [2.2, 1.32, 14.8], [0.71, 0.46, 16.04], [3.7, 2.19, 17.27], [2.21, 1.31, 18.48], [0.71, 0.45, 19.7], [3.72, 2.17, 20.93], [2.23, 1.3, 22.14], [3.75, 3.88, 2.47], [5.26, 4.74, 3.68], [2.28, 3.0, 4.91], [3.78, 3.86, 6.12], [5.3, 4.72, 7.3], [2.29, 2.98, 8.55], [3.81, 3.79, 9.69], [5.43, 4.64, 10.85], [2.26, 2.96, 12.27], [5.22, 4.76, 13.5], [3.69, 3.88, 14.78], [2.19, 3.04, 16.04], [5.16, 4.79, 17.25], [3.7, 3.91, 18.49], [2.21, 3.04, 19.69], [5.21, 4.76, 20.93], [3.73, 3.89, 22.14], [5.25, 6.47, 2.47], [6.76, 7.33, 3.68], [3.77, 5.6, 4.92], [5.28, 6.46, 6.12], [6.78, 7.31, 7.33], [3.81, 5.58, 8.52], [5.36, 6.46, 9.69], [6.8, 7.31, 10.96], [4.02, 5.46, 11.77], [6.72, 7.35, 13.58], [5.21, 6.52, 14.78], [3.66, 5.66, 16.06], [6.68, 7.36, 17.27], [5.2, 6.5, 18.49], [3.71, 5.63, 19.69], [6.71, 7.36, 20.93], [5.23, 6.48, 22.14], [5.24, 1.29, 2.47], [6.76, 2.15, 3.68], [3.78, 0.41, 4.91], [5.28, 1.27, 6.12], [6.78, 2.12, 7.32], [3.8, 0.4, 8.57], [5.31, 1.24, 9.8], [6.8, 2.11, 10.98], [3.77, 0.41, 12.3], [6.72, 2.18, 13.6], [5.18, 1.35, 14.8], [3.69, 0.46, 16.04], [6.68, 2.2, 17.27], [5.19, 1.34, 18.51], [3.7, 0.46, 19.7], [6.71, 2.17, 20.93], [5.23, 1.3, 22.14], [6.74, 3.88, 2.47], [8.25, 4.74, 3.68], [5.28, 3.0, 4.92], [6.78, 3.86, 6.12], [8.29, 4.73, 7.32], [5.32, 2.96, 8.54], [6.83, 3.83, 9.76], [8.3, 4.71, 10.98], [5.28, 2.97, 12.27], [8.2, 4.75, 13.6], [6.65, 3.93, 14.76], [5.18, 3.07, 16.02], [8.17, 4.77, 17.27], [6.68, 3.92, 18.5], [5.2, 3.05, 19.7], [8.2, 4.76, 20.93], [6.72, 3.89, 22.14], [8.24, 6.48, 2.47], [9.75, 7.33, 3.68], [6.77, 5.59, 4.91], [8.27, 6.46, 6.12], [9.78, 7.31, 7.33], [6.82, 5.57, 8.54], [8.31, 6.44, 9.81], [9.79, 7.3, 11.01], [6.8, 5.6, 12.27], [9.71, 7.35, 13.68], [8.15, 6.5, 14.8], [6.66, 5.64, 16.02], [9.64, 7.39, 17.35], [8.17, 6.5, 18.51], [6.69, 5.64, 19.7], [9.7, 7.36, 20.93], [8.22, 6.48, 22.14], [8.24, 1.29, 2.47], [9.75, 2.15, 3.68], [6.77, 0.41, 4.91], [8.27, 1.27, 6.12], [9.78, 2.13, 7.33], [6.79, 0.4, 8.57], [8.31, 1.22, 9.81], [9.78, 2.13, 10.97], [6.75, 0.46, 12.29], [9.71, 2.17, 13.59], [8.2, 1.39, 14.82], [6.68, 0.56, 16.12], [9.69, 2.18, 17.29], [8.19, 1.33, 18.5], [6.7, 0.46, 19.7], [9.71, 2.17, 20.93], [8.22, 1.3, 22.15], [9.74, 3.88, 2.47], [11.25, 4.74, 3.68], [8.26, 3.0, 4.92], [9.77, 3.86, 6.12], [11.27, 4.72, 7.32], [8.31, 2.98, 8.55], [9.83, 3.85, 9.81], [11.31, 4.69, 10.95], [8.25, 3.01, 12.28], [11.03, 4.54, 13.63], [9.63, 3.86, 14.83], [8.16, 3.06, 16.07], [11.17, 4.75, 17.3], [9.68, 3.9, 18.5], [8.2, 3.04, 19.71], [11.2, 4.76, 20.93], [9.72, 3.89, 22.15], [11.23, 6.47, 2.47], [12.74, 7.33, 3.68], [9.76, 5.59, 4.91], [11.26, 6.46, 6.12], [12.77, 7.32, 7.32], [9.78, 5.58, 8.57], [11.28, 6.44, 9.77], [12.81, 7.3, 10.95], [9.71, 5.58, 12.29], [12.8, 7.6, 13.62], [10.95, 6.63, 15.27], [9.59, 5.59, 16.12], [12.7, 7.39, 17.3], [11.18, 6.5, 18.51], [9.69, 5.63, 19.71], [12.7, 7.36, 20.93], [11.21, 6.48, 22.14], [2.97, 6.06, 13.48]]}, "run_times": ["search for forms and paths on the learned potential PET-MAD (181 atoms): 532 s on 16 vCPUs (Intel Xeon).", "r²SCAN relaxations of forms, paths and saddles in the DFT code, 7 runs (129 to 181 atoms): 523 to 3,049 s each on 8 vCPUs (AMD EPYC, Intel Xeon).", "search for forms and paths on the learned potential PET-MAD, 6 runs (129 to 181 atoms): 2 to 288 s each on 8 vCPUs (AMD EPYC, Intel Xeon).", "r²SCAN single point, with a search for lower electronic states, in the DFT code, 6 runs (128 to 181 atoms): 316 to 1,204 s each on 16 vCPUs (AMD EPYC, Intel Xeon).", "PBEsol stresses of the perfect crystal, for its lattice, in the DFT code (2 atoms): 5 s on 16 vCPUs (AMD EPYC).", "PBEsol single point, with a search for lower electronic states, in the DFT code, 4 runs (128 to 181 atoms): 151 to 1,172 s each on 16 vCPUs (AMD EPYC, Intel Xeon).", "RPBE stresses of the perfect crystal, for its lattice, in the DFT code (2 atoms): 5 s on 16 vCPUs (AMD EPYC).", "RPBE single point, with a search for lower electronic states, in the DFT code, 4 runs (128 to 181 atoms): 141 to 471 s each on 16 vCPUs (AMD EPYC, Intel Xeon).", "r²SCAN single point, with a search for lower electronic states, in the DFT code, 2 runs (129 atoms): 34 to 37 s each on one H200.", "PBEsol single point, with a search for lower electronic states, in the DFT code, 2 runs (129 atoms): 22 to 23 s each on one H200.", "RPBE single point, with a search for lower electronic states, in the DFT code, 2 runs (129 atoms): 18 to 24 s each on one H200.", "r²SCAN relaxation (129 atoms): 110 s on 8 vCPUs (AMD EPYC).", "r²SCAN single point, with a search for lower electronic states, in the DFT code, 3 runs (129 to 433 atoms): 32 to 142 s each on one H100.", "r²SCAN relaxation (433 atoms): 33 s on one H100."]}